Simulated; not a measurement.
{"series": "On bare rutile TiO₂(110), a compound of C hands one Cl to one Ti atom, while the rest of it bonds to an O atom", "what_changes": "the ligands that stay", "about": "These values are gathered from the members' own records, and the series may have further members that aren't given here. A pair of members is compared in the methods that have both. The methods disagree on it if two put it in opposite orders, each by more than any stated margin, and it's otherwise too close to tell if one is within that margin. Signs are counted likewise. A percentage is null where the mean size is within the margin. Agreement between methods doesn't show that they're right.", "quantities": [{"quantity": "the adsorption energy, in eV", "methods_and_checks": ["A model of a step in thermal atomic layer etching. Materials and reagents are varied systematically, so this pair needn't be a known or workable etch. A star marks what is bound to the surface. Each gas is the one written molecule, though some would condense or form dimers, as those of Al and Ga do strongly. Plane-wave PAW DFT on slabs in the DFT code, with no zero-point terms. A learned potential proposed the structures, r²SCAN+rVV10 converged them, and any other method is a single point on those. This sort of step hasn't been checked against measurements on surfaces. RPBE has no dispersion term, so can put a state that dispersion binds, as it does a large adsorbed molecule, far too high. The methods' agreement is therefore also counted without it. A search with twice the effort and another seed led DFT to a highest saddle or a product over 0.1 eV lower in 8 of 28 repeated cases (by up to 1.19 eV), and to another sort of outcome in 3. On bare oxides alone, it found a lower one in 4 of 7. Products in which the halogen has also taken the site of one of the surface's O weren't sought, so the series leave out the few that turned up. "], "members": [{"member": "CCl₄", "note": "O* + CCl₄ → O–CCl₃* + Cl*. Its own record lists a doubt.", "r²SCAN+rVV10": -0.73, "HSE06-D3(BJ)": -0.82, "rev-vdW-DF2": -0.58, "RPBE": 0.44}, {"member": "COCl₂", "note": "O* + COCl₂ → O–COCl* + Cl*. Its own record lists a doubt.", "r²SCAN+rVV10": -0.89, "HSE06-D3(BJ)": -0.9, "rev-vdW-DF2": -0.72, "RPBE": 0.14, "ωB97M-V": -0.92}], "agreement": {"margin": 0.03, "all methods but RPBE": {"on_each_member's_sign": {"agree": 2, "disagree": 0}, "on_each_pair's_order": {"agree": 1, "disagree": 0}}, "all methods": {"on_each_member's_sign": {"agree": 0, "disagree": 2}, "on_each_pair's_order": {"agree": 1, "disagree": 0}}, "HSE06-D3(BJ) against r²SCAN+rVV10": {"on_each_member's_sign": {"agree": 2, "disagree": 0}, "on_each_pair's_order": {"agree": 1, "disagree": 0}, "mean_difference": -0.05, "mean_absolute_difference_as_percent_of_the_mean_size": 6.2, "mean_absolute_difference_in_changes_between_members_as_percent_of_their_mean_size": 50.0}, "rev-vdW-DF2 against r²SCAN+rVV10": {"on_each_member's_sign": {"agree": 2, "disagree": 0}, "on_each_pair's_order": {"agree": 1, "disagree": 0}, "mean_difference": 0.16, "mean_absolute_difference_as_percent_of_the_mean_size": 19.8, "mean_absolute_difference_in_changes_between_members_as_percent_of_their_mean_size": 12.5}, "RPBE against r²SCAN+rVV10": {"on_each_member's_sign": {"agree": 0, "disagree": 2}, "on_each_pair's_order": {"agree": 1, "disagree": 0}, "mean_difference": 1.1, "mean_absolute_difference_as_percent_of_the_mean_size": 135.8, "mean_absolute_difference_in_changes_between_members_as_percent_of_their_mean_size": 87.5}}}]}